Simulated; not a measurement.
{"property": "how strain changes a point defect's energies", "host": "bixbyite In2O3", "formula": "In2O3", "defect": "Mg on a site of In paired with Si on a site of In", "symbol": "Mg_In–Si_In", "method": "Plane-wave PAW DFT, in a supercell of 160 sites with one k-point away from Γ, Gaussian smearing of 0.01 eV and no symmetry, at 0 K and without vibrations, dispersion or spin–orbit coupling. Each charge starts from its own lowest site, structure and spin, which a search of many sites, rebonded shapes and random moves had found in r²SCAN and HSE06, without strain and with an older build. HSE06 relaxed the atoms to 0.005 eV/Å without strain, and to 0.01 at each strain of the series. DD-r²SCAN and r²SCAN each moved the atoms again, without strain. Each method has its own lattice and elastic constants, and its cutoff's middle is 510 eV in HSE06, 570 eV in DD-r²SCAN and 570 eV in r²SCAN. DD-r²SCAN is a dielectric-dependent global hybrid on r²SCAN, whose 23.2% of exact exchange is the inverse of r²SCAN's optical permittivity. Each relaxed cell was searched for lower electronic states. A strained one starts from the unstrained structure and magnetic order, so another form may come lower under strain. Dipoles come from the stress less the perfect supercell's, averaged over the defect's own symmetry.", "known_error": "Against measurements, and as a share of their mean size, HSE06 missed the volumes of 12 dopants in Si, Ge, GaAs and diamond by 20% on average, the pressure shifts of 16 levels in Si, Ge, GaAs and InP by 19%, and the traceless dipoles of 6 defects in Si and diamond by 26%, with every clear sign right. Most of those levels' shifts are largely the band's own. No other host was checked, and so no oxide or nitride.", "definitions": "Strain and stress are positive in tension. The conventional cell's a lies along x and its b in the plane of x and y, and tensors are listed as xx, yy, zz, yz, xz and xy. The elastic dipole is minus the formation energy's slope in the strain, with the atoms' chemical potentials fixed. The relaxation volume is that energy's slope in the pressure, where 1 Å³ is 6.24 meV/GPa. It's the crystal's change of volume at a fixed number of sites. An atom's listed neighbours are only its nearest, and may leave out bonds that are over about a tenth longer. Under biaxial strain the crystal is a film on the named plane with a free face, and under uniaxial stress a bar along the named direction with free sides, both by linear elasticity. Slopes are for the printed orientation under each equivalent plane or direction. The series takes at each sign the one that lowers the energy most, as if the defect could turn. The values hold only for the printed form and its copies under the host's symmetry. Any form on an unlike site or along an unlike bond wasn't strained, though it can lie close in energy and have slopes of the other sign.", "notes": ["By the search it can also take the charge +1 and +2, at which it wasn't strained."], "host_crystal": {"space_group": "Ia-3", "a_b_c_Å": {"HSE06": [10.139, 10.139, 10.139], "DD-r²SCAN": [10.079, 10.079, 10.079], "r²SCAN": [10.157, 10.157, 10.157]}, "volume_per_atom_Å3": {"HSE06": 13.03, "DD-r²SCAN": 12.8, "r²SCAN": 13.1}, "bulk_modulus_GPa": {"HSE06": 171, "DD-r²SCAN": 186, "r²SCAN": 169}, "elastic_constants_in_HSE06_GPa": {"C11": 260, "C12": 127, "C44": 67}, "band_gap_eV": {"HSE06": 2.64, "DD-r²SCAN": 3.67, "r²SCAN": 1.67}, "gap_under_pressure_meV_per_GPa": {"HSE06": 37.1, "DD-r²SCAN": 35.6, "r²SCAN": 33.7}}, "states": [{"charge": 0, "net_spin_μB": 0, "structure_in_HSE06": {"point_group_within_0.1_Å": "1", "in_words": "One Mg has 5 O at 2.06 to 2.18 Å, and lies 0.15 Å from a site of In, which in the perfect crystal has 6 neighbours at a mean 2.19 Å. One Si has 4 O at 1.66 to 1.69 Å, and lies 0.29 Å from a site of In, which in the perfect crystal has 6 neighbours at a mean 2.19 Å. The host's other largest moves are O by 0.70 Å, O by 0.60 Å, O by 0.37 Å and O by 0.34 Å.", "nearest_atoms_Å": ["Mg -1.50 0.08 -1.30", "Si 1.50 -0.08 1.30", "O 0.55 -0.92 0.23", "O 0.60 0.99 2.24", "O 2.38 1.00 0.34", "O 2.52 -0.85 2.40", "O 0.09 1.02 -2.18", "O -2.66 1.19 -2.68", "O -2.19 1.55 0.07", "O -2.47 -1.18 0.12", "O -2.15 -1.54 -2.60", "O -0.16 -1.72 2.71", "O 3.17 -1.72 -0.14"]}, "Bader_charges_and_volumes_in_HSE06": "Mg +1.76 e and 5.3 Å³; Si +3.27 e and 3.1 Å³; the perfect host's In +1.97 e and 12.1 Å³; the perfect host's O -1.32 e and 13.6 Å³", "elastic_dipole_eV": {"HSE06": [-10.3, -16.2, -11.8, -0.3, -2.1, -1.1], "DD-r²SCAN": [-11.2, -17.3, -12.7, -0.2, -2.2, -1.2], "r²SCAN": [-10.9, -16.5, -12.3, -0.3, -2.1, -1.1]}, "relaxation_volume_Å3": {"HSE06": -11.9, "DD-r²SCAN": -11.8, "r²SCAN": -12.5}, "slopes_of_the_formation_energy": {"meV_per_%_of_biaxial_strain": {"(0 0 1)": {"HSE06": 150, "DD-r²SCAN": 157, "r²SCAN": 152}, "(0 1 0)": {"HSE06": 63, "DD-r²SCAN": 64, "r²SCAN": 67}, "(1 0 0)": {"HSE06": 179, "DD-r²SCAN": 186, "r²SCAN": 178}}, "meV_per_%_of_strain_under_uniaxial_stress": {"[1 1 0], [0 1 1]": {"HSE06": 65, "DD-r²SCAN": 69, "r²SCAN": 65}, "[1 -1 0]": {"HSE06": 35, "DD-r²SCAN": 38, "r²SCAN": 37}, "[1 0 -1]": {"HSE06": -6, "DD-r²SCAN": -7, "r²SCAN": -5}, "[1 0 1]": {"HSE06": 49, "DD-r²SCAN": 51, "r²SCAN": 51}, "[0 1 -1]": {"HSE06": 56, "DD-r²SCAN": 61, "r²SCAN": 57}}}}], "agreement_of_the_methods": "Each of the defect's volumes and slopes has 3 methods. Of the 8 that aren't close to zero, they agree on every sign, and their range is a median 5% of the largest size.", "series_in_HSE06": {"hydrostatic_pressure": {"volume_change_%": [-1.5, 0.0, 1.5], "pressure_GPa": [2.66, 0.0, -2.47], "band_gap_eV": [2.734, 2.637, 2.543], "charge_0": {"change_in_formation_energy_meV": [-203, 0, 181], "mean_distance_from_Mg_to_its_5_nearest_O_Å": [2.109, 2.119, 2.13], "mean_distance_from_Si_to_its_4_nearest_O_Å": [1.682, 1.683, 1.684]}}, "biaxial_strain_on_(0 0 1)_unless_another_is_named": {"strain_%": [-2.0, -1.0, 0.0, 1.0, 2.0], "stress_GPa": [-5.54, -2.7, 0.0, 2.56, 4.99], "volume_change_per_unit_strain": 1.02, "band_gap_eV": [2.72, 2.685, 2.637, 2.558, 2.467], "charge_0": {"plane": ["(1 0 0)", "(1 0 0)", null, "(0 1 0)", "(0 1 0)"], "change_in_formation_energy_meV": [-403, -191, 0, 52, 83], "mean_distance_from_Mg_to_its_5_nearest_O_Å": [2.099, 2.109, 2.119, 2.125, 2.133], "mean_distance_from_Si_to_its_4_nearest_O_Å": [1.679, 1.681, 1.683, 1.682, 1.681]}}, "uniaxial_stress_along_[1 1 0]_unless_another_is_named": {"strain_%": [-1.0, 0.0, 1.0], "stress_GPa": [-1.81, 0.0, 1.74], "volume_change_per_unit_strain": 0.35, "band_gap_eV": [2.654, 2.637, 2.612], "charge_0": {"direction": ["[1 1 0]", null, "[1 0 -1]"], "change_in_formation_energy_meV": [-70, 0, -11], "mean_distance_from_Mg_to_its_5_nearest_O_Å": [2.112, 2.119, 2.126], "mean_distance_from_Si_to_its_4_nearest_O_Å": [1.682, 1.683, 1.683]}}}, "run_times": ["HSE06 relaxation and search for lower states of the perfect supercell, in the DFT code (160 atoms): 33 s on one H200.", "HSE06 relaxation and search for lower states, in the DFT code (160 atoms): 46 s on one H100.", "HSE06 relaxations and searches for lower states under strain of the perfect supercell, in the DFT code (160 atoms): 53 s on one H100.", "HSE06 relaxations and searches for lower states under strain of the perfect supercell, in the DFT code, 4 runs (160 atoms): 62 to 111 s each on one H200.", "HSE06 relaxations and searches for lower states under strain, in the DFT code (160 atoms): 253 s on one H100.", "DD-r²SCAN relaxation and search for lower states of the perfect supercell, in the DFT code (160 atoms): 50 s on one H100.", "DD-r²SCAN relaxation and search for lower states, in the DFT code (160 atoms): 45 s on one H100.", "r²SCAN relaxation and search for lower states of the perfect supercell, in the DFT code (160 atoms): 91 s on 16 vCPUs (AMD EPYC).", "r²SCAN relaxation and search for lower states, in the DFT code (160 atoms): 181 s on 16 vCPUs (AMD EPYC 9755)."]}